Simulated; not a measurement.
{"material": "F-43m BeTe(110) on P4/nmm LaOF(100)", "family": "junctions of semiconductors and insulators", "design": {"substrate": "LaOF", "film": "BeTe", "fit": 1}, "method": "One abrupt interface between two stoichiometric slabs in vacuum, at 0 K, with the film strained to the substrate. Indices are on the axes of each space group's standard setting. Each crystal was relaxed beforehand in r²SCAN+rVV10 in VASP. The learned potential PET-MAD ranked its faces and endings, and with D3 chose the arrangement, and but for magnetic metals and some other magnets set the film's thinning and inner displacements and each slab's far face, which DFT holds as they are. r²SCAN+rVV10 in our DFT code (PAW, 480 eV, dipole correction) relaxed up to 6 Å on each side of the interface, and the same atoms of each slab alone, for up to three pairs of endings. The values are those of the pair with the highest work of separation less the cost of its two cuts, which is the potential's less what the bare slabs gain in DFT. Band edges are those of the unstrained bulk crystals in HSE06, plus any spin–orbit shift from r²SCAN in VASP, lined up by the atoms' potentials in each slab's middle, and followed to the interface along any field there.", "check_against_measurements": {"summary": "The valence offsets were compared with published measurements on 103 pairs, whatever face was measured, and the conduction offsets on 40, many of them derived from measured gaps. They were 0.91 and 0.93 eV off (root mean square). Half of the valence offsets were within 0.38 eV, but 19 missed by over 1 eV, and the worst by 3.9 eV. Sorted afterwards, those with a face that is said to be made neutral by a partly filled plane, or with a warning of a field, did no better than predicting no change, and those with a gap of over 6 eV were about 1.2 eV off. The work and the dipole are unchecked. About a fifth of the library was added after this comparison: most of its magnets, ordered alloys and semimetals, every crystal of over 24 atoms, and those with Pr, Nd or a noble gas.", "properties": {"valence offset": {"bar": "missed, with a mean error in a change of 0.92 eV, against a bar of 0.35 and 1.76 for predicting no change", "least_change_taken_as_resolved": "0.95 eV"}, "conduction offset": {"bar": "missed, with a mean error in a change of 0.70 eV, against a bar of 0.35 and 1.42 for predicting no change", "least_change_taken_as_resolved": "0.95 eV"}}}, "known_limit": "Our DFT code often warns that a k-mesh, which is shifted off Γ, lacks the crystal's symmetry. For 107 bulk crystals with that warning, the HSE06 gaps were within 0.1 eV of VASP's. Its effect on the slabs is untested.", "warnings": ["Nothing tests how far the two crystals would react in time, or whether this interface could be grown. Other faces, endings or oxygen contents can give very different values."], "substrate": {"formula": "LaOF", "space_group": "P4/nmm", "lattice_lengths_A": [4.059, 4.059, 5.797], "face": "(100)", "cells_in_the_ending": 1, "outer_planes_before_relaxing": "LaOF, LaOF at 2.0 Å", "on_the_relaxed_bare_face": "each element's outermost atom lies at a depth of 0.0 Å for O, 0.1 Å for F and 0.1 Å for La", "hse06_gap_eV": 6.39, "r2scan_rvv10_gap_without_spin_orbit_coupling_eV": 5.02, "spin_orbit_coupling_included": true, "bare_ionisation_energy_eV": 5.82, "bare_electron_affinity_eV": -0.57}, "film": {"formula": "BeTe", "space_group": "F-43m", "lattice_lengths_A": [5.645, 5.645, 5.645], "face": "(110)", "cells_in_the_ending": 1, "outer_planes_before_relaxing": "BeTe, BeTe at 2.0 Å", "on_the_relaxed_bare_face": "each element's outermost atom lies at a depth of 0.0 Å for Te and 0.6 Å for Be", "note": "The lattice lengths are the unstrained crystal's, and the bare levels the strained film's.", "hse06_gap_eV": 2.38, "r2scan_rvv10_gap_without_spin_orbit_coupling_eV": 2.3, "spin_orbit_coupling_included": true, "bare_ionisation_energy_eV": 5.53, "bare_electron_affinity_eV": 3.15}, "fit": "1 cell of BeTe(110) on 1 of LaOF(100), with [1-10] along [010], in 23.5 Å² and 47 atoms; the film is strained by +2.7% and +1.7% in the plane and −0.9% along its normal", "values": {"valence_offset_eV": 3.16, "conduction_offset_eV": -0.85, "work_of_separation_J_per_m2": 1.69, "shortest_distance_across_A": 1.53, "interface_dipole_eV": 2.86, "alignment": "straddling (type I), with the lower conduction edge in BeTe and the higher valence edge in BeTe"}, "standard_errors": {}, "definitions": {"valence_offset_eV": "The film's valence edge less the substrate's.", "conduction_offset_eV": "The film's conduction edge less the substrate's.", "work_of_separation_J_per_m2": "The energy to part the interface into two relaxed slabs, with the film still strained.", "shortest_distance_across_A": "The shortest distance between an atom of the substrate and one of the film.", "interface_dipole_eV": "How far joining raises the film's levels against the substrate's, from where a common vacuum level puts them."}, "search": ["the learned potential PET-MAD, with D3's dispersion, relaxed 32 placings, and has a work of separation of 1.76 J/m² for this one", "LaOF ends, before relaxing and in one cell of its face, in LaOF, LaOF at 2.0 Å", "BeTe ends, before relaxing and in one cell of its face, in BeTe, BeTe at 2.0 Å"], "other_endings": [], "bonding": "shortest distance across 1.53 Å (Be–O, the film's atom first); contacts within 1.17 times their covalent radii and 0.7 Å of both atoms' shortest: Be–O 4.3 per nm² at 1.53 Å, Te–La 8.5 per nm² at 3.27–3.75 Å", "structure": {"cell_A": [[4.059, 0.0, 0.0], [0.0, 5.797, 0.0], [0.0, 0.0, 50.4]], "symbols": "La O F La O F La O F La O F La O F La O F La O F La O F La O F Be Te Be Te Be Te Be Te Be Te Be Te Be Te Be Te Be Te Be Te", "substrate_atoms": 27, "positions_from_the_learned_potential_A": [[2.03, 1.3, 7.36], [0.0, 0.12, 7.27], [0.01, 2.89, 7.35], [4.06, 4.57, 9.2], [2.03, 0.05, 9.27], [2.03, 2.91, 9.29], [2.03, 1.25, 11.36], [4.06, 5.79, 11.32], [0.0, 2.9, 11.33], [0.0, 4.54, 13.36], [2.03, 0.0, 13.36], [2.03, 2.9, 13.36], [2.03, 1.25, 15.39], [0.0, 0.0, 15.39], [0.0, 2.9, 15.39], [0.0, 4.54, 17.42], [2.03, 0.0, 17.42], [2.03, 2.9, 17.42], [2.03, 1.26, 19.44], [0.0, 5.78, 19.49], [0.0, 2.9, 19.44], [4.06, 4.53, 21.5], [2.03, 0.04, 21.55], [2.03, 2.95, 21.37], [2.03, 1.3, 23.46], [4.06, 5.79, 23.7], [0.0, 2.56, 22.96], [2.02, 2.04, 42.51], [4.05, 0.93, 43.13], [4.05, 5.36, 41.1], [2.02, 3.93, 41.04], [2.02, 2.44, 39.06], [4.05, 1.01, 39.08], [4.05, 5.35, 37.11], [2.02, 3.91, 37.1], [2.02, 2.45, 35.13], [4.05, 1.02, 35.13], [4.05, 5.35, 33.15], [2.02, 3.91, 33.15], [2.02, 2.45, 31.17], [4.05, 1.02, 31.17], [4.05, 5.36, 29.18], [2.02, 3.93, 29.24], [2.03, 2.43, 27.33], [4.05, 1.01, 27.17], [4.06, 5.19, 25.09], [2.03, 3.93, 25.43]], "relaxed_positions_A": [[2.03, 1.3, 7.36], [0.0, 0.12, 7.27], [0.01, 2.89, 7.35], [4.06, 4.57, 9.2], [2.03, 0.05, 9.27], [2.03, 2.91, 9.29], [2.03, 1.25, 11.36], [4.06, 5.79, 11.32], [0.0, 2.9, 11.33], [0.0, 4.54, 13.36], [2.03, 0.0, 13.36], [2.03, 2.9, 13.36], [2.03, 1.25, 15.39], [0.0, 0.0, 15.39], [0.0, 2.9, 15.39], [0.0, 4.54, 17.42], [2.03, 0.0, 17.42], [2.03, 2.9, 17.42], [2.03, 1.27, 19.45], [-0.0, 5.79, 19.47], [-0.0, 2.9, 19.42], [4.06, 4.53, 21.5], [2.03, 0.04, 21.53], [2.03, 2.97, 21.34], [2.03, 1.29, 23.45], [4.06, 5.8, 23.7], [-0.0, 2.54, 22.91], [2.03, 2.04, 42.55], [4.06, 0.93, 43.17], [4.06, 5.36, 41.14], [2.03, 3.93, 41.08], [2.03, 2.44, 39.1], [4.06, 1.01, 39.12], [4.05, 5.35, 37.15], [2.03, 3.92, 37.15], [2.03, 2.46, 35.17], [4.06, 1.02, 35.17], [4.05, 5.35, 33.19], [2.03, 3.92, 33.19], [2.03, 2.46, 31.21], [4.06, 1.02, 31.21], [4.06, 5.36, 29.22], [2.03, 3.93, 29.27], [2.03, 2.44, 27.36], [4.06, 1.02, 27.2], [4.06, 5.17, 25.09], [2.03, 3.9, 25.43]], "largest_force_eV_per_A": 0.014}, "run_times": ["structure search with the learned potential PET-MAD and D3 (47 atoms): 129 s on 16 vCPUs (AMD EPYC).", "r²SCAN+rVV10 potentials and edges of a bulk crystal in our DFT code, 2 runs (2 to 6 atoms): 4 s each on 16 vCPUs (AMD EPYC).", "HSE06 band edges of a bulk crystal in our DFT code, 2 runs (2 to 6 atoms): 6 to 8 s each on 16 vCPUs (AMD EPYC, Intel Xeon).", "r²SCAN+rVV10 relaxation of a slab in our DFT code, 3 runs (20 to 47 atoms): 39 to 132 s each on 16 vCPUs (AMD EPYC, Intel Xeon).", "r²SCAN+rVV10 single point of a slab in our DFT code, 3 runs (20 to 47 atoms): 11 to 50 s each on 16 vCPUs (AMD EPYC, Intel Xeon)."]}